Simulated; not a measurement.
{"formula": "La3TeO6Cl3", "space_group": "P6_3/m", "property": "orbital make-up of the electronic states", "method": {"name": "r²SCAN, with Löwdin's projections of the states", "program": "our DFT code", "known_error": "In our tests on 61 crystals, our DFT code and VASP agreed within 0.05 eV on a centre and 1 point on a share nine times in ten, but another choice of orbitals often changes a share by 10 to 60% of itself, and typically moves a centre by 0.1 eV, or by 0.3 for an early metal's d and 0.7 for a metal's p."}, "notes": ["Our DFT code projects the states on free atoms' orbitals, made orthogonal by Löwdin's method, and our own script averages over energy, so counts and shares are approximate.", "A shell's centre is the mean energy of the middle 80% of its filled states, over all its element's atoms, and its marks are the means around their 10% and 90% points. Its count includes its share of the bonds, so a formally empty shell has one too.", "What a shell has below the lowest energy that is counted, as in the 2s bands of N, O and F, is left out, so its count can be short.", "Energies are from the valence-band top, and states are counted down to −12 eV, or −17 for Te 5s. A shell may have gaps between its marks, so its centre is a mean and needn't be a level. Weight in a distant band can pull a mark far out, and the centre too.", "The shares of the highest filled and the lowest empty state are means over any states that are degenerate with them. Those within 0.3 eV can differ, since a flatter band nearby can outweigh that state.", "The rest of the states lies in shells that aren't named, such as most elements' outer s, or in no orbital, as between the atoms. Most metals' empty p shells aren't projected on, so their neighbours' counts and shares take in part of that weight.", "The d shell of La is wide enough to take in part of the neighbours' states, so its weight in the filled states can be too high.", "The f shell of La is empty in the free atom, so its count is mixed in from other states, and its weight in the filled states depends much on the projection.", "r²SCAN puts the empty f levels of La too low, so their share of the lowest empty states can be too high.", "These states are calculated without spin–orbit coupling, which would split Te 5p.", "The remaining notes are on the crystal's structure and ground state.", "The gap in r²SCAN is typically 20 to 30% too narrow, by our tests."], "values": {"filled_shells": {"La 5d": {"electrons_per_atom": 1.1, "centre_eV": -2.23, "lower_mark_eV": -4.4, "upper_mark_eV": -0.8}, "La 4f": {"electrons_per_atom": 0.2, "centre_eV": -1.27, "lower_mark_eV": -3.5, "upper_mark_eV": -0.3}, "Te 5s": {"electrons_per_atom": 0.8, "centre_eV": -8.78, "lower_mark_eV": -11.4, "upper_mark_eV": -8.6}, "Te 5p": {"electrons_per_atom": 1.3, "centre_eV": -4.87, "lower_mark_eV": -5.1, "upper_mark_eV": -4.0}, "Cl 3p": {"electrons_per_atom": 5.4, "centre_eV": -1.56, "lower_mark_eV": -2.8, "upper_mark_eV": -0.5}, "O 2p": {"electrons_per_atom": 4.8, "centre_eV": -1.83, "lower_mark_eV": -4.7, "upper_mark_eV": -0.4}}, "shares_within_0.3_eV_of_the_valence_band_top_percent": {"O 2p": 73, "Cl 3p": 21, "La 5d": 2, "La 4f": 2, "the rest": 2}, "shares_within_0.3_eV_of_the_conduction_band_bottom_percent": {"O 2p": 40, "Te 5s": 30, "La 4f": 10, "La 5d": 8, "Cl 3p": 3, "the rest": 9}, "shares_of_the_highest_filled_state_percent": {"O 2p": 85, "Cl 3p": 10, "La 4f": 2, "La 5d": 2, "the rest": 2}, "shares_of_the_lowest_empty_state_percent": {"O 2p": 39, "Te 5s": 27, "La 4f": 10, "La 5d": 3, "Cl 3p": 2, "the rest": 19}}, "structure": {"cell": {"a": 9.491, "c": 5.5}, "sites": [["La", "6h", 0.4039, 0.0885, 0.25], ["Te", "2c", "1/3", "2/3", 0.25], ["Cl", "6h", 0.046, 0.803, 0.25], ["O", "12i", 0.162, 0.5261, 0.0215]], "relaxed_in": "r²SCAN", "starting_structure": "a guess, made by putting other elements into another crystal's structure, and relaxing or resizing it with learned potentials"}, "ground_state": {"method": "r²SCAN", "program": "our DFT code", "energy_above_hull_meV_per_atom": 0, "magnetic_order": "none"}, "run_times": {"this_property": ["Our DFT code, r²SCAN single point with density of states (26 atoms, 45 k-points, 490-point k-mesh for the density of states): 41 s on 16 vCPUs (AMD EPYC)."]}}